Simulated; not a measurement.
{"material": "amorphous Si₅₈Al₂₃Sc₁₉ oxide", "family": "silicate, aluminate and oxynitride glasses", "design": {"Al": 23, "Mg": 0, "Sr": 0, "La": 0, "Y": 0, "Sc": 19, "Ta": 0, "Ti": 0, "nitrogen": 0}, "nominal_atomic_percent": {"Si": 20.79, "Al": 8.24, "Sc": 6.81, "O": 64.16}, "method": "One small cell of this glass, which a learned potential quenched from the melt. r²SCAN in the DFT code relaxed the atoms without spin, in a cell whose volume the potential had set, and HSE06 was run on the result. A gap lies between a cell's highest filled and lowest empty levels at Γ, so tail and defect states count. The formation energy is from the elements' crystals and O₂ and N₂ molecules, with no correction. The quench is many orders of magnitude faster than any real melt's, and the glass has no hydrogen or pores, so a deposited film may be denser or lighter. This composition may crystallise or unmix when it is really melted.", "check_against_measurements": "None of these values has been checked against measurements.", "atoms_in_the_cell": {"Al": 6, "O": 52, "Sc": 6, "Si": 17}, "shows_crystalline_order": false, "formation_energy_ev_per_atom": -3.094, "r2scan_gap_ev": 4.676, "hse06_gap_ev": 5.94, "relaxation": {"converged": true, "steps": 8, "energy_change_ev": -0.109, "largest_force_left_ev_per_angstrom": 0.022}, "structure_from_the_learned_potential": {"cubic_cell_side_angstrom": 10.422, "positions_angstrom": {"Al": [[9.52, 0.307, 4.355], [4.409, 3.072, 5.585], [6.98, 4.91, 0.563], [2.62, 2.957, 8.204], [0.728, 0.94, 8.52], [8.807, 2.829, 9.289]], "O": [[7.863, 0.166, 3.901], [0.345, 8.854, 0.885], [3.562, 0.588, 0.939], [6.965, 5.879, 9.523], [4.168, 3.432, 9.111], [3.045, 3.853, 1.799], [7.98, 0.17, 1.246], [3.894, 8.011, 4.619], [4.328, 1.31, 5.476], [0.917, 2.295, 7.452], [0.822, 7.843, 6.019], [7.901, 2.589, 7.756], [1.897, 4.23, 9.241], [7.735, 5.766, 1.873], [4.29, 8.139, 7.259], [7.342, 3.289, 10.235], [0.729, 6.25, 0.032], [3.228, 0.155, 3.339], [9.146, 4.535, 3.587], [9.848, 2.112, 4.365], [2.958, 3.412, 6.521], [9.942, 10.158, 5.909], [5.124, 0.865, 9.173], [2.459, 1.254, 9.073], [3.857, 6.118, 2.805], [7.523, 2.922, 5.041], [5.327, 4.641, 1.287], [3.496, 9.224, 9.484], [4.345, 8.627, 2.1], [1.894, 7.876, 2.833], [2.072, 2.022, 4.343], [0.599, 1.793, 1.535], [5.994, 8.259, 9.231], [7.758, 4.976, 6.546], [0.786, 9.611, 8.082], [8.694, 7.958, 9.369], [7.776, 2.395, 2.575], [4.627, 3.817, 3.977], [0.613, 5.086, 5.638], [7.809, 6.635, 4.512], [10.415, 9.781, 3.143], [5.683, 0.608, 2.456], [2.146, 10.154, 5.819], [3.85, 6.628, 9.469], [9.757, 1.308, 9.524], [0.711, 6.27, 7.991], [5.693, 3.301, 6.798], [2.862, 6.228, 6.262], [5.503, 6.263, 5.797], [7.42, 7.375, 7.203], [9.8, 7.127, 2.865], [9.72, 4.271, 9.23]], "Sc": [[5.92, 2.597, 8.856], [9.883, 0.342, 0.988], [2.275, 2.028, 2.25], [1.006, 3.16, 5.667], [0.177, 7.927, 9.497], [3.595, 4.888, 10.305]], "Si": [[0.817, 9.401, 6.424], [7.132, 6.367, 5.976], [4.337, 10.228, 2.19], [8.605, 6.046, 3.18], [0.588, 5.181, 9.278], [0.384, 8.335, 2.463], [7.301, 0.797, 2.543], [1.248, 6.319, 6.416], [3.467, 7.641, 3.094], [8.592, 3.037, 3.83], [3.717, 0.371, 9.705], [4.157, 7.162, 5.988], [7.287, 3.452, 6.521], [4.307, 4.568, 2.603], [4.43, 8.007, 8.888], [7.3, 7.325, 8.868], [2.98, 0.738, 4.868]]}}, "structure_relaxed_by_dft": {"cubic_cell_side_angstrom": 10.422, "positions_angstrom": {"Al": [[9.479, 0.276, 4.376], [4.415, 3.083, 5.562], [6.995, 4.925, 0.565], [2.603, 2.984, 8.184], [0.726, 0.954, 8.494], [8.805, 2.832, 9.267]], "O": [[7.818, 0.166, 3.931], [0.33, 8.851, 0.889], [3.545, 0.576, 0.943], [6.988, 5.895, 9.526], [4.165, 3.449, 9.08], [3.06, 3.829, 1.759], [7.985, 0.195, 1.262], [3.872, 7.96, 4.629], [4.35, 1.325, 5.42], [0.909, 2.314, 7.44], [0.894, 7.845, 6.021], [7.871, 2.577, 7.759], [1.886, 4.232, 9.256], [7.758, 5.755, 1.886], [4.319, 8.134, 7.255], [7.344, 3.288, 10.225], [0.636, 6.226, 0.05], [3.208, 0.175, 3.322], [9.157, 4.516, 3.623], [9.818, 2.086, 4.386], [2.946, 3.394, 6.492], [9.973, 10.149, 5.915], [5.133, 0.882, 9.221], [2.458, 1.268, 9.08], [3.808, 6.109, 2.754], [7.495, 2.913, 5.044], [5.326, 4.659, 1.261], [3.507, 9.228, 9.463], [4.343, 8.625, 2.125], [1.881, 7.914, 2.857], [2.064, 2.033, 4.32], [0.609, 1.763, 1.57], [6.012, 8.276, 9.242], [7.747, 4.963, 6.56], [0.822, 9.626, 8.072], [8.716, 7.962, 9.354], [7.767, 2.403, 2.588], [4.623, 3.845, 3.962], [0.638, 5.088, 5.68], [7.819, 6.617, 4.522], [10.357, 9.776, 3.133], [5.672, 0.609, 2.438], [2.179, 10.174, 5.808], [3.873, 6.64, 9.475], [9.781, 1.324, 9.532], [0.744, 6.292, 8.019], [5.677, 3.301, 6.806], [2.9, 6.192, 6.319], [5.519, 6.255, 5.78], [7.411, 7.372, 7.205], [9.807, 7.113, 2.883], [9.706, 4.274, 9.145]], "Sc": [[5.916, 2.605, 8.86], [9.872, 0.331, 0.984], [2.282, 2.01, 2.244], [0.991, 3.16, 5.641], [0.18, 7.914, 9.515], [3.595, 4.9, 10.285]], "Si": [[0.859, 9.409, 6.418], [7.144, 6.355, 5.984], [4.327, 10.228, 2.196], [8.62, 6.026, 3.2], [0.568, 5.173, 9.275], [0.362, 8.34, 2.474], [7.29, 0.804, 2.561], [1.285, 6.318, 6.45], [3.451, 7.632, 3.098], [8.58, 3.024, 3.848], [3.714, 0.382, 9.707], [4.175, 7.138, 6.003], [7.269, 3.441, 6.523], [4.302, 4.564, 2.568], [4.456, 8.016, 8.883], [7.309, 7.338, 8.866], [2.988, 0.768, 4.849]]}}, "run_times": ["a learned potential's quench at 7 K/ps in LAMMPS, 4 melts to a run, 4 runs (399 atoms): 3,148 to 3,287 s each on 4 vCPUs (Intel Xeon).", "a learned potential's quench of 6 small cells in LAMMPS (81 atoms): 222 s on 4 vCPUs (AMD EPYC).", "r²SCAN relaxation, 6 runs (78 to 81 atoms): 17 to 53 s each on 16 vCPUs (AMD EPYC).", "r²SCAN single point, 6 runs (78 to 81 atoms): 5 to 11 s each on 16 vCPUs (AMD EPYC, Intel Xeon).", "HSE06 single point, 6 runs (78 to 81 atoms): 13 to 21 s each on 16 vCPUs (AMD EPYC, Intel Xeon)."]}